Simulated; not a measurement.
{"series": "IrAl (CsCl type) with any excess held in solution", "what_changes": "the composition", "about": "These values are gathered from the members' own records, and the series may have further members that aren't given here. A pair of members is compared in the methods that have both. The methods disagree on it if two put it in opposite orders, each by more than any stated margin, and it's otherwise too close to tell if one is within that margin. Signs are counted likewise. A percentage is null where the mean size is within the margin. Agreement between methods doesn't show that they're right.", "quantities": [{"quantity": "the activation energy for carrying Al through the bulk, in the direction where it's least, in eV", "methods_and_checks": ["Plane-wave DFT, on the structures of each member's meta-GGA, which began from a learned potential's search. PBEsol and RPBE are single points. An activation energy is the slope of the net transport's Arrhenius plot at 300 °C, with dilute defects in equilibrium, and includes their formation. In a compound a tracer's can be lower. This method missed its lab check. The main method differed from the measured values of 12 energies of vacancies' formation and migration by 12% on average; 5 elements' activation energies of self-diffusion by 3% on average; 5 elements' diffusion coefficients at high temperatures by a factor of 6.9 on average (all too low); 7 tracers' activation energies in compounds by 27% on average (5 too high); and 4 tracers' diffusion coefficients in compounds by a factor of 110 on average (all too low). Those are in Al, Co, Cu, Mo, MoSi2, Ni2Si, Ni3Al, NiAl, TiAl and W, and we found no firm value for Ru, Rh or Ir. Only the compounds' tracers were outside our limits. Compounds were taken as exactly stoichiometric, though a slight excess of one element can move their energies by more than these misses."], "members": [{"member": "0.2 at.% more Ir", "note": "In r²SCAN and RPBE one defect would take over 5% of the sites (0.2 at.% more Ir) at some temperature up to 400 °C, so the dilute model gives no values there.", "PBEsol": 2.44}, {"member": "stoichiometric", "note": "In r²SCAN and RPBE one defect would take over 5% of the sites (stoichiometric) at some temperature up to 400 °C, so the dilute model gives no values there.", "PBEsol": 2.55}, {"member": "0.2 at.% more Al", "note": "In r²SCAN and RPBE one defect would take over 5% of the sites (0.2 at.% more Al) at some temperature up to 400 °C, so the dilute model gives no values there.", "PBEsol": 2.66}]}, {"quantity": "the activation energy for carrying Ir through the bulk, in the direction where it's least, in eV", "methods_and_checks": ["Plane-wave DFT, on the structures of each member's meta-GGA, which began from a learned potential's search. PBEsol and RPBE are single points. An activation energy is the slope of the net transport's Arrhenius plot at 300 °C, with dilute defects in equilibrium, and includes their formation. In a compound a tracer's can be lower. This method missed its lab check. The main method differed from the measured values of 12 energies of vacancies' formation and migration by 12% on average; 5 elements' activation energies of self-diffusion by 3% on average; 5 elements' diffusion coefficients at high temperatures by a factor of 6.9 on average (all too low); 7 tracers' activation energies in compounds by 27% on average (5 too high); and 4 tracers' diffusion coefficients in compounds by a factor of 110 on average (all too low). Those are in Al, Co, Cu, Mo, MoSi2, Ni2Si, Ni3Al, NiAl, TiAl and W, and we found no firm value for Ru, Rh or Ir. Only the compounds' tracers were outside our limits. Compounds were taken as exactly stoichiometric, though a slight excess of one element can move their energies by more than these misses."], "members": [{"member": "0.2 at.% more Ir", "note": "In r²SCAN and RPBE one defect would take over 5% of the sites (0.2 at.% more Ir) at some temperature up to 400 °C, so the dilute model gives no values there.", "PBEsol": 3.34}, {"member": "stoichiometric", "note": "In r²SCAN and RPBE one defect would take over 5% of the sites (stoichiometric) at some temperature up to 400 °C, so the dilute model gives no values there.", "PBEsol": 3.34}, {"member": "0.2 at.% more Al", "note": "In r²SCAN and RPBE one defect would take over 5% of the sites (0.2 at.% more Al) at some temperature up to 400 °C, so the dilute model gives no values there.", "PBEsol": 3.34}]}, {"quantity": "the activation energy for carrying whole formula units through the bulk, in the direction where it's least, in eV", "methods_and_checks": ["Plane-wave DFT, on the structures of each member's meta-GGA, which began from a learned potential's search. PBEsol and RPBE are single points. An activation energy is the slope of the net transport's Arrhenius plot at 300 °C, with dilute defects in equilibrium, and includes their formation. In a compound a tracer's can be lower. This method missed its lab check. The main method differed from the measured values of 12 energies of vacancies' formation and migration by 12% on average; 5 elements' activation energies of self-diffusion by 3% on average; 5 elements' diffusion coefficients at high temperatures by a factor of 6.9 on average (all too low); 7 tracers' activation energies in compounds by 27% on average (5 too high); and 4 tracers' diffusion coefficients in compounds by a factor of 110 on average (all too low). Those are in Al, Co, Cu, Mo, MoSi2, Ni2Si, Ni3Al, NiAl, TiAl and W, and we found no firm value for Ru, Rh or Ir. Only the compounds' tracers were outside our limits. Compounds were taken as exactly stoichiometric, though a slight excess of one element can move their energies by more than these misses."], "members": [{"member": "0.2 at.% more Ir", "note": "In r²SCAN and RPBE one defect would take over 5% of the sites (0.2 at.% more Ir) at some temperature up to 400 °C, so the dilute model gives no values there.", "PBEsol": 3.34}, {"member": "stoichiometric", "note": "In r²SCAN and RPBE one defect would take over 5% of the sites (stoichiometric) at some temperature up to 400 °C, so the dilute model gives no values there.", "PBEsol": 3.34}, {"member": "0.2 at.% more Al", "note": "In r²SCAN and RPBE one defect would take over 5% of the sites (0.2 at.% more Al) at some temperature up to 400 °C, so the dilute model gives no values there.", "PBEsol": 3.34}]}]}